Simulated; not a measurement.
{"property": "how strain changes a point defect's energies", "host": "monoclinic HfO2", "formula": "HfO2", "defect": "N on a site of O paired with an interstitial Cu", "symbol": "N_O–Cu_i", "method": "Plane-wave PAW DFT, in a supercell of 144 sites with one k-point away from Γ, Gaussian smearing of 0.01 eV and no symmetry, at 0 K and without vibrations, dispersion or spin–orbit coupling. Each charge starts from its own lowest site, structure and spin, which a search of many sites, rebonded shapes and random moves had found in r²SCAN and HSE06, without strain and with an older build. HSE06 relaxed the atoms to 0.005 eV/Å without strain, and to 0.01 at each strain of the series. DD-r²SCAN and r²SCAN each moved the atoms again, without strain. Each method has its own lattice and elastic constants, and its cutoff's middle is 510 eV in HSE06, 570 eV in DD-r²SCAN and 570 eV in r²SCAN. DD-r²SCAN is a dielectric-dependent global hybrid on r²SCAN, whose 22.0% of exact exchange is the inverse of r²SCAN's optical permittivity. Each relaxed cell was searched for lower electronic states, with an open shell's net spin held. A strained one starts from the unstrained structure and magnetic order, so another form may come lower under strain. Dipoles come from the stress less the perfect supercell's, averaged over the defect's own symmetry. Charged formation energies have Kumagai and Oba's correction, with r²SCAN's static permittivity and its slope in the strain. Their dipoles take the band edge's own slope, in place of the program's estimated offset.", "known_error": "Against measurements, and as a share of their mean size, HSE06 missed the volumes of 12 dopants in Si, Ge, GaAs and diamond by 20% on average, the pressure shifts of 16 levels in Si, Ge, GaAs and InP by 19%, and the traceless dipoles of 6 defects in Si and diamond by 26%, with every clear sign right. Most of those levels' shifts are largely the band's own. No other host was checked, and so no oxide or nitride.", "definitions": "Strain and stress are positive in tension. The conventional cell's a lies along x and its b in the plane of x and y, and tensors are listed as xx, yy, zz, yz, xz and xy. The elastic dipole is minus the formation energy's slope in the strain, with the atoms' chemical potentials fixed. The relaxation volume is that energy's slope in the pressure, where 1 Å³ is 6.24 meV/GPa. It's the crystal's change of volume at a fixed number of sites. An atom's listed neighbours are only its nearest, and may leave out bonds that are over about a tenth longer. A charged defect's values depend on where its electrons go, and have the Fermi level tied to the valence band's top unless they name the conduction band. Where a strain splits either edge, dipoles and slopes take its mean, while the series takes the highest valence state and the lowest conduction one. Under biaxial strain the crystal is a film on the named plane with a free face, and under uniaxial stress a bar along the named direction with free sides, both by linear elasticity. The values hold only for the printed form and its copies under the host's symmetry. Any form on an unlike site or along an unlike bond wasn't strained, though it can lie close in energy and have slopes of the other sign.", "notes": ["By the search it can also take the charge -2, +4, +5 and +6, at which it wasn't strained.", "All the methods share a supercell and k-point that needn't have the host's symmetry. Where an unpaired electron has nearly equal orbitals to choose from, that can pick one or turn the dipole."], "host_crystal": {"space_group": "P2_1/c", "a_b_c_Å": {"HSE06": [5.127, 5.174, 5.302], "DD-r²SCAN": [5.102, 5.164, 5.274], "r²SCAN": [5.113, 5.182, 5.295]}, "β_in_HSE06_degrees": 99.6, "volume_per_atom_Å3": {"HSE06": 11.56, "DD-r²SCAN": 11.42, "r²SCAN": 11.53}, "bulk_modulus_GPa": {"HSE06": 209, "DD-r²SCAN": 202, "r²SCAN": 195}, "elastic_constants_in_HSE06_GPa": {"C11": 358, "C12": 180, "C13": 107, "C15": 45, "C22": 421, "C23": 174, "C25": -9, "C33": 305, "C35": 2, "C44": 97, "C46": -11, "C55": 101, "C66": 141}, "band_gap_eV": {"HSE06": 5.72, "DD-r²SCAN": 6.59, "r²SCAN": 4.59}, "gap_under_pressure_meV_per_GPa": {"HSE06": 0.4, "DD-r²SCAN": 7.8, "r²SCAN": 5.4}, "dipole_to_add_per_unit_charge_for_the_conduction_band_in_HSE06_eV": [0.9, 1.7, -2.1, 0.0, -2.7, 0.0]}, "states": [{"charge": 2, "net_spin_μB": 0, "structure_in_HSE06": {"point_group_within_0.1_Å": "1", "in_words": "One Cu lies between the sites, with 1 N at 1.82 Å, 3 O at 1.83 to 1.88 Å and 2 Hf at 2.56 to 2.57 Å. One N has 1 Cu at 1.82 Å and 3 Hf at 2.15 to 2.19 Å, and lies on a site of O, which in the perfect crystal has 3 neighbours at a mean 2.08 Å. The host's other largest moves are Hf by 0.31 Å and Hf by 0.30 Å.", "nearest_atoms_Å": ["Cu -0.25 0.79 0.39", "N 0.25 -0.79 -0.39", "O -0.24 1.59 -1.25", "O -0.25 -0.01 2.05", "O -0.73 2.41 1.19", "Hf 1.71 0.55 -1.25", "Hf -1.50 -2.02 -0.68", "Hf 1.04 -1.63 1.47", "Hf -2.18 1.03 2.07"]}, "Bader_charges_and_volumes_in_HSE06": "Cu +1.10 e and 8.3 Å³; N -1.41 e and 12.1 Å³; the perfect host's Hf +2.77 e and 9.8 Å³; the perfect host's O -1.39 e and 12.5 Å³", "elastic_dipole_eV": {"HSE06": [9.5, 12.3, 7.5, 0.2, -4.5, -3.3], "DD-r²SCAN": [8.6, 12.5, 5.6, -0.1, -4.5, -3.5], "r²SCAN": [9.1, 12.2, 6.1, -0.1, -4.1, -3.2]}, "relaxation_volume_Å3": {"HSE06": 7.5, "DD-r²SCAN": 6.6, "r²SCAN": 7.2}, "relaxation_volume_with_the_Fermi_level_at_the_conduction_band_Å3": {"HSE06": 7.6, "DD-r²SCAN": 9.1, "r²SCAN": 8.9}, "slopes_of_the_formation_energy": {"meV_per_%_of_biaxial_strain": {"(0 0 1)": {"HSE06": -165, "DD-r²SCAN": -170, "r²SCAN": -167}}, "meV_per_%_of_strain_under_uniaxial_stress": {"[1 0 0]": {"HSE06": -60, "DD-r²SCAN": -54, "r²SCAN": -59}}}}, {"charge": 1, "net_spin_μB": 1, "structure_in_HSE06": {"point_group_within_0.04_Å": "1", "in_words": "One Cu lies between the sites, with 1 N at 1.90 Å, 3 O at 1.93 to 1.95 Å and 2 Hf at 2.53 to 2.54 Å. One N has 1 Cu at 1.90 Å and 3 Hf at 2.10 to 2.14 Å, and lies on a site of O, which in the perfect crystal has 3 neighbours at a mean 2.08 Å. The largest moments, in μB, are 0.59 on Cu, 0.11 on N and 0.10 on O.", "nearest_atoms_Å": ["Cu 0.28 -0.81 -0.40", "N -0.28 0.81 0.40", "O 0.26 -1.70 1.32", "O 0.27 -0.01 -2.18", "O 0.76 -2.49 -1.23", "Hf 1.45 1.96 0.66", "Hf -1.64 -0.57 1.22", "Hf -1.01 1.56 -1.47", "Hf 2.15 -1.07 -2.11"]}, "Bader_charges_and_volumes_in_HSE06": "Cu +0.99 e and 8.9 Å³; N -1.63 e and 12.6 Å³", "elastic_dipole_eV": {"HSE06": [9.8, 11.1, 7.1, 0.3, -5.4, -3.7], "DD-r²SCAN": [9.3, 11.3, 6.4, 0.1, -5.5, -3.9], "r²SCAN": [9.6, 10.7, 6.6, 0.1, -5.0, -3.2]}, "relaxation_volume_Å3": {"HSE06": 7.4, "DD-r²SCAN": 7.4, "r²SCAN": 7.6}, "relaxation_volume_with_the_Fermi_level_at_the_conduction_band_Å3": {"HSE06": 7.5, "DD-r²SCAN": 8.6, "r²SCAN": 8.5}, "slopes_of_the_formation_energy": {"meV_per_%_of_biaxial_strain": {"(0 0 1)": {"HSE06": -162, "DD-r²SCAN": -161, "r²SCAN": -156}}, "meV_per_%_of_strain_under_uniaxial_stress": {"[1 0 0]": {"HSE06": -72, "DD-r²SCAN": -71, "r²SCAN": -73}}}}, {"charge": 0, "net_spin_μB": 0, "structure_in_HSE06": {"point_group_within_0.1_Å": "1", "in_words": "One Cu lies between the sites, with 2 O at 1.90 to 1.99 Å, 1 N at 1.93 Å and 3 Hf at 2.57 to 2.71 Å. One N has 1 Cu at 1.93 Å and 4 Hf at 2.16 to 2.27 Å, and lies on a site of O, which in the perfect crystal has 4 neighbours at a mean 2.20 Å.", "nearest_atoms_Å": ["N -0.75 -0.43 0.38", "Cu 0.78 0.45 -0.40", "O 1.58 1.74 -1.56", "O 2.11 -1.01 -0.60", "Hf -0.23 1.02 1.90", "Hf -2.33 -1.54 1.34", "Hf -1.92 0.57 -1.22", "Hf 0.24 -2.10 -0.81", "Hf 3.33 0.57 -1.29"]}, "Bader_charges_and_volumes_in_HSE06": "Cu +0.57 e and 9.8 Å³; N -1.74 e and 11.9 Å³", "elastic_dipole_eV": {"HSE06": [9.2, 11.4, 8.7, 1.7, -2.6, -2.2], "DD-r²SCAN": [9.9, 11.8, 9.5, 1.8, -3.0, -2.2], "r²SCAN": [9.5, 11.7, 9.0, 1.9, -2.4, -2.2]}, "relaxation_volume_Å3": {"HSE06": 7.4, "DD-r²SCAN": 8.3, "r²SCAN": 8.2}, "slopes_of_the_formation_energy": {"meV_per_%_of_biaxial_strain": {"(0 0 1)": {"HSE06": -135, "DD-r²SCAN": -136, "r²SCAN": -134}}, "meV_per_%_of_strain_under_uniaxial_stress": {"[1 0 0]": {"HSE06": -50, "DD-r²SCAN": -59, "r²SCAN": -53}}}}], "levels": [{"transition": "(+2/+1)", "above_the_valence_band_eV": {"HSE06": 1.6, "DD-r²SCAN": 1.95, "r²SCAN": 1.18}, "growth_of_its_distance_from_the_valence_band_meV_per_GPa": {"HSE06": 0, "DD-r²SCAN": 5, "r²SCAN": 3}, "growth_of_its_distance_from_the_conduction_band_meV_per_GPa": {"HSE06": 1, "DD-r²SCAN": 3, "r²SCAN": 3}}, {"transition": "(+1/0)", "notes": ["These charges' lowest forms are different centres, on unlike sites. So this level and its shifts hold only if the defect can move from one to the other."], "above_the_valence_band_eV": {"HSE06": 2.24, "DD-r²SCAN": 2.85, "r²SCAN": 1.52}, "growth_of_its_distance_from_the_valence_band_meV_per_GPa": {"HSE06": 0, "DD-r²SCAN": 6, "r²SCAN": 3}, "growth_of_its_distance_from_the_conduction_band_meV_per_GPa": {"HSE06": 0, "DD-r²SCAN": 2, "r²SCAN": 2}}], "agreement_of_the_methods": "Each of the defect's volumes and slopes has 3 methods. Of the 13 that aren't close to zero, they differ on the sign of 1 (the shift of (+2/+1) from the valence band), and their range is a median 11% of the largest size. They differ on the order of the charges' volumes.", "series_in_HSE06": {"hydrostatic_pressure": {"volume_change_%": [-1.5, 0.0, 1.5], "pressure_GPa": [3.05, 0.0, -3.16], "band_gap_eV": [5.732, 5.718, 5.723], "charge_+2": {"change_in_formation_energy_meV": [132, 0, -160], "the_same_at_the_conduction_band_meV": [159, 0, -150], "mean_distance_from_Cu_to_its_1_nearest_N_Å": [1.825, 1.823, 1.822], "mean_distance_from_N_to_its_1_nearest_Cu_Å": [1.825, 1.823, 1.822]}, "charge_+1": {"change_in_formation_energy_meV": [139, 0, -151], "the_same_at_the_conduction_band_meV": [152, 0, -147], "mean_distance_from_Cu_to_its_1_nearest_N_Å": [1.905, 1.899, 1.894], "mean_distance_from_N_to_its_1_nearest_Cu_Å": [1.905, 1.899, 1.894]}, "charge_0": {"change_in_formation_energy_meV": [151, 0, -141], "mean_distance_from_Cu_to_its_2_nearest_O_Å": [1.942, 1.947, 1.953], "mean_distance_from_N_to_its_1_nearest_Cu_Å": [1.921, 1.93, 1.938]}, "(+2/+1)_above_the_valence_band_eV": [1.61, 1.603, 1.612], "(+1/0)_between_different_centres_above_the_valence_band_eV": [2.253, 2.241, 2.251]}, "biaxial_strain_on_(0 0 1)": {"strain_%": [-2.0, -1.0, 0.0, 1.0, 2.0], "stress_GPa": [-8.91, -4.41, 0.0, 4.24, 8.28], "volume_change_per_unit_strain": 1.08, "band_gap_eV": [5.882, 5.782, 5.718, 5.67, 5.63], "rise_of_the_valence_top_beyond_its_mean_slope_meV": [-37, -8, 0, -7, -28], "charge_+2": {"change_in_formation_energy_meV": [299, 156, 0, -168, -346], "the_same_at_the_conduction_band_meV": [626, 283, 0, -264, -523], "mean_distance_from_Cu_to_its_1_nearest_N_Å": [1.811, 1.817, 1.823, 1.828, 1.833], "mean_distance_from_N_to_its_1_nearest_Cu_Å": [1.811, 1.817, 1.823, 1.828, 1.833]}, "charge_+1": {"change_in_formation_energy_meV": [334, 163, 0, -159, -316], "the_same_at_the_conduction_band_meV": [497, 227, 0, -208, -404], "mean_distance_from_Cu_to_its_1_nearest_N_Å": [1.879, 1.889, 1.899, 1.909, 1.918], "mean_distance_from_N_to_its_1_nearest_Cu_Å": [1.879, 1.889, 1.899, 1.909, 1.918]}, "charge_0": {"change_in_formation_energy_meV": [289, 139, 0, -131, -254], "mean_distance_from_Cu_to_its_2_nearest_O_Å": [1.949, 1.946, 1.947, 1.95, 1.954], "mean_distance_from_N_to_its_1_nearest_Cu_Å": [1.932, 1.929, 1.93, 1.932, 1.937]}, "(+2/+1)_above_the_valence_band_eV": [1.638, 1.61, 1.603, 1.612, 1.633], "(+1/0)_between_different_centres_above_the_valence_band_eV": [2.196, 2.217, 2.241, 2.269, 2.302]}, "uniaxial_stress_along_[1 0 0]": {"strain_%": [-1.0, 0.0, 1.0], "stress_GPa": [-2.48, 0.0, 2.59], "volume_change_per_unit_strain": 0.49, "band_gap_eV": [5.737, 5.718, 5.7], "charge_+2": {"change_in_formation_energy_meV": [57, 0, -64], "the_same_at_the_conduction_band_meV": [94, 0, -100], "mean_distance_from_Cu_to_its_1_nearest_N_Å": [1.827, 1.823, 1.819], "mean_distance_from_N_to_its_1_nearest_Cu_Å": [1.827, 1.823, 1.819]}, "charge_+1": {"change_in_formation_energy_meV": [70, 0, -73], "the_same_at_the_conduction_band_meV": [88, 0, -91], "mean_distance_from_Cu_to_its_1_nearest_N_Å": [1.905, 1.899, 1.894], "mean_distance_from_N_to_its_1_nearest_Cu_Å": [1.905, 1.899, 1.894]}, "charge_0": {"change_in_formation_energy_meV": [53, 0, -48], "mean_distance_from_Cu_to_its_2_nearest_O_Å": [1.944, 1.947, 1.951], "mean_distance_from_N_to_its_1_nearest_Cu_Å": [1.92, 1.93, 1.94]}, "(+2/+1)_above_the_valence_band_eV": [1.616, 1.603, 1.594], "(+1/0)_between_different_centres_above_the_valence_band_eV": [2.224, 2.241, 2.266]}}, "run_times": ["HSE06 relaxation and search for lower states of the perfect supercell, in the DFT code (144 atoms): 42 s on one H200.", "HSE06 relaxation and search for lower states, in the DFT code, 3 runs (145 atoms): 41 to 52 s each on one H200.", "HSE06 relaxations and searches for lower states under strain of the perfect supercell, in the DFT code, 2 runs (144 atoms): 76 to 92 s each on one H200.", "HSE06 relaxations and searches for lower states under strain of the perfect supercell, in the DFT code (144 atoms): 138 s on one H100.", "HSE06 relaxations and searches for lower states under strain, in the DFT code, 3 runs (145 atoms): 288 to 392 s each on one H200.", "DD-r²SCAN relaxation and search for lower states of the perfect supercell, in the DFT code (144 atoms): 56 s on one H200.", "DD-r²SCAN relaxation and search for lower states, in the DFT code, 3 runs (145 atoms): 60 to 80 s each on one H200.", "r²SCAN relaxation and search for lower states of the perfect supercell, in the DFT code (144 atoms): 178 s on 16 vCPUs (AMD EPYC).", "r²SCAN relaxation and search for lower states, in the DFT code, 3 runs (145 atoms): 165 to 356 s each on 16 vCPUs (AMD EPYC)."]}